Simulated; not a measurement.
{"material": "I4mm BaSrTi₂O₆(110) [perovskite (100)] on R-3 BiI₃(01-12)", "family": "junctions of semiconductors and insulators", "design": {"substrate": "BiI3", "film": "BaSrTi2O6", "fit": 1}, "method": "One abrupt interface between two stoichiometric slabs in vacuum, at 0 K, with the film strained to the substrate. Indices are on the axes of each space group's standard setting. Each crystal was relaxed beforehand in r²SCAN+rVV10 in VASP. The learned potential PET-MAD ranked its faces and endings, and with D3 chose the arrangement, and but for magnetic metals and some other magnets set the film's thinning and inner displacements and each slab's far face, which DFT holds as they are. r²SCAN+rVV10 in our DFT code (PAW, 480 eV, dipole correction) relaxed up to 6 Å on each side of the interface, and the same atoms of each slab alone, for up to three pairs of endings. The values are those of the pair with the highest work of separation less the cost of its two cuts, which is the potential's less what the bare slabs gain in DFT. Band edges are those of the unstrained bulk crystals in HSE06, plus any spin–orbit shift, lined up by the atoms' potentials in each slab's middle, and followed to the interface along any field there. The spin–orbit shifts of BiI₃ are HSE06's own, on that build. They're how far the whole zone's edges move, against the mean potential, when the coupling is turned on. The spin–orbit shifts of BaSrTi₂O₆ are from r²SCAN in VASP.", "check_against_measurements": {"summary": "The valence offsets were compared with published measurements on 103 pairs, whatever face was measured, and the conduction offsets on 40, many of them derived from measured gaps. They were 0.91 and 0.93 eV off (root mean square). Half of the valence offsets were within 0.38 eV, but 19 missed by over 1 eV, and the worst by 3.9 eV. Sorted afterwards, those with a face that is said to be made neutral by a partly filled plane, or with a warning of a field, did no better than predicting no change, and those with a gap of over 6 eV were about 1.2 eV off. The work and the dipole are unchecked. About a fifth of the library was added after this comparison: most of its magnets, ordered alloys and semimetals, every crystal of over 24 atoms, and those with Pr, Nd or a noble gas.", "properties": {"valence offset": {"bar": "missed, with a mean error in a change of 0.92 eV, against a bar of 0.35 and 1.76 for predicting no change", "least_change_taken_as_resolved": "0.95 eV"}, "conduction offset": {"bar": "missed, with a mean error in a change of 0.70 eV, against a bar of 0.35 and 1.42 for predicting no change", "least_change_taken_as_resolved": "0.95 eV"}}}, "known_limit": "Our DFT code often warns that a k-mesh, which is shifted off Γ, lacks the crystal's symmetry. For 107 bulk crystals with that warning, the HSE06 gaps were within 0.1 eV of VASP's. Its effect on the slabs is untested.", "warnings": ["BaSrTi₂O₆ is a small ordered cell, which stands for a crystal whose mixed atoms are usually disordered. Its gap and band edges may differ from a random one's by a few tenths of an eV.", "Nothing tests how far the two crystals would react in time, or whether this interface could be grown. Other faces, endings or oxygen contents can give very different values."], "caution": "Some of these results are doubtful; see the notes after them.", "substrate": {"formula": "BiI3", "space_group": "R-3", "lattice_lengths_A": [7.559, 7.559, 20.903], "face": "(01-12)", "cells_in_the_ending": 1, "outer_planes_before_relaxing": "I₂, Bi at 0.9 Å, I₂ at 1.9 Å, Bi at 2.8 Å", "on_the_relaxed_bare_face": "each element's outermost atom lies at a depth of 0.0 Å for I and 1.1 Å for Bi", "hse06_gap_eV": 1.8, "r2scan_rvv10_gap_without_spin_orbit_coupling_eV": 2.73, "spin_orbit_coupling_included": true, "bare_ionisation_energy_eV": 6.6, "bare_electron_affinity_eV": 4.81}, "film": {"formula": "BaSrTi2O6", "space_group": "I4mm", "lattice_lengths_A": [5.577, 5.577, 7.928], "face": "(110)", "cells_in_the_ending": 1, "outer_planes_before_relaxing": "Ti₂O₄, BaSrO₂ at 2.0 Å", "on_the_relaxed_bare_face": "each element's outermost atom lies at a depth of 0.0 Å for O, 0.3 Å for Ti, 2.1 Å for Sr and 2.1 Å for Ba", "note": "The lattice lengths are the unstrained crystal's, and the bare levels the strained film's.", "hse06_gap_eV": 3.31, "r2scan_rvv10_gap_without_spin_orbit_coupling_eV": 2.23, "spin_orbit_coupling_included": true, "bare_ionisation_energy_eV": 7.43, "bare_electron_affinity_eV": 4.13}, "fit": "2 cells of BaSrTi₂O₆(110) on 1 of BiI₃(01-12), with [1-10] along [2-1-10], in 62.1 Å² and 132 atoms; the film is strained by +3.7% and −4.2% in the plane and +0.8% along its normal", "values": {"valence_offset_eV": -1.76, "conduction_offset_eV": -0.25, "work_of_separation_J_per_m2": 0.47, "shortest_distance_across_A": 2.42, "interface_dipole_eV": -0.93, "alignment": "staggered (type II), with the lower conduction edge in BaSrTi₂O₆ and the higher valence edge in BiI₃"}, "standard_errors": {}, "definitions": {"valence_offset_eV": "The film's valence edge less the substrate's.", "conduction_offset_eV": "The film's conduction edge less the substrate's.", "work_of_separation_J_per_m2": "The energy to part the interface into two relaxed slabs, with the film still strained.", "shortest_distance_across_A": "The shortest distance between an atom of the substrate and one of the film.", "interface_dipole_eV": "How far joining raises the film's levels against the substrate's, from where a common vacuum level puts them."}, "search": ["the learned potential PET-MAD, with D3's dispersion, relaxed 128 placings of 4 pairs of endings, and has a work of separation of 0.48 J/m² for this one", "BiI₃ ends, before relaxing and in one cell of its face, in I₂, Bi at 0.9 Å, I₂ at 1.9 Å, Bi at 2.8 Å", "BaSrTi₂O₆ ends, before relaxing and in one cell of its face, in Ti₂O₄, BaSrO₂ at 2.0 Å", "BaSrTi₂O₆'s indices are on its ordered cell's axes, and its (110) is the (100) face of its parent perovskite"], "other_endings": ["in the same DFT with BaSrTi₂O₆ ending in BaSrO₂, Ti₂O₄ at 2.0 Å, which ranks 0.16 J/m² behind: valence offset +1.65 eV, conduction offset +3.15 eV, dipole −0.77 eV and work of separation 0.32 J/m², with a bare ionisation energy of 4.19 eV for BaSrTi₂O₆ and O–I nearest across (its joined cell's furthest atom, of Bi, moved 0.39 Å; less sure, for a field in a slab and next to no gap in the joined cell)", "in the same DFT with BiI₃ ending in I, I at 1.9 Å, Bi at 2.8 Å (the cut goes through a plane of I₂, and leaves it partly filled, with I) and BaSrTi₂O₆ ending in BaSrO₂, Ti₂O₄ at 2.0 Å, which ranks 0.30 J/m² behind: valence offset +1.50 eV, conduction offset +3.01 eV, dipole −1.16 eV and work of separation 0.20 J/m², with a bare ionisation energy of 6.85 eV for BiI₃, a bare ionisation energy of 4.19 eV for BaSrTi₂O₆ and O–I nearest across (its joined cell's furthest atom, of Sr, moved 0.31 Å; less sure, for a field in a slab and next to no gap in the joined cell)"], "bonding": "shortest distance across 2.42 Å (O–Bi, the film's atom first); contacts within 1.17 times their covalent radii and 0.7 Å of both atoms' shortest: O–Bi 3.2 per nm² at 2.42–2.43 Å, Ti–I 4.8 per nm² at 2.78–2.97 Å", "structure": {"cell_A": [[7.559, 0.0, 0.0], [0.0, 8.221, 0.0], [0.0, 0.0, 53.76]], "symbols": "I I Bi I I Bi I I I I Bi I I Bi I I I I Bi I I Bi I I I I Bi I I Bi I I Ba Sr O O O Ti Ti O O O Ba Sr O O O Ti Ti O O O Ba Sr O O O Ti Ti O O O Ba Sr O O O Ti Ti O O O Ba Sr O O O Ti Ti O O O Ba Sr O O O Ti Ti O O O Ba Sr O O O Ti Ti O O O Ba Sr O O O Ti Ti O O O Ba Sr O O O Ti Ti O O O Ba Sr O O O Ti Ti O O O", "substrate_atoms": 32, "positions_from_the_learned_potential_A": [[2.53, 1.09, 6.67], [1.18, 5.06, 6.73], [0.17, 7.52, 7.74], [6.29, 2.27, 8.45], [5.06, 6.26, 8.6], [3.92, 0.82, 9.4], [2.54, 3.41, 10.34], [1.26, 7.4, 10.44], [6.31, 4.61, 12.21], [5.02, 0.39, 12.27], [3.78, 3.08, 13.14], [2.5, 5.75, 14.03], [1.28, 1.54, 14.11], [0.0, 4.22, 15.0], [6.31, 6.9, 15.87], [5.03, 2.68, 15.93], [2.53, 8.08, 17.76], [1.24, 3.86, 17.82], [0.0, 6.55, 18.69], [6.28, 1.0, 19.58], [5.06, 5.01, 19.66], [3.78, 7.69, 20.55], [2.54, 2.16, 21.42], [1.25, 6.16, 21.48], [6.48, 3.29, 23.02], [4.99, 7.31, 23.3], [4.16, 2.03, 24.06], [2.68, 4.41, 25.44], [2.35, 0.32, 26.34], [0.79, 2.83, 27.42], [6.47, 5.19, 26.45], [6.13, 0.96, 26.38], [4.4, 6.88, 47.09], [4.39, 2.74, 46.8], [6.34, 4.96, 47.05], [2.45, 4.96, 47.05], [4.39, 0.96, 45.08], [2.52, 0.68, 45.14], [6.27, 0.68, 45.14], [2.57, 7.04, 45.13], [6.21, 7.04, 45.13], [4.39, 4.92, 45.12], [4.39, 2.81, 43.09], [4.4, 6.83, 43.1], [2.51, 4.95, 43.11], [6.28, 4.94, 43.11], [4.39, 5.03, 41.19], [6.29, 0.68, 41.14], [2.51, 0.68, 41.14], [6.27, 7.08, 41.15], [2.49, 7.08, 41.13], [4.39, 0.92, 41.09], [4.4, 6.92, 39.15], [4.4, 2.75, 39.15], [6.26, 4.94, 39.15], [2.53, 4.93, 39.15], [4.39, 0.92, 37.22], [2.51, 0.68, 37.16], [6.29, 0.68, 37.16], [2.49, 7.08, 37.17], [6.27, 7.08, 37.16], [4.39, 5.03, 37.11], [4.4, 2.81, 35.18], [4.4, 6.86, 35.18], [2.48, 4.94, 35.18], [6.31, 4.93, 35.18], [4.39, 5.04, 33.27], [6.28, 0.71, 33.22], [2.5, 0.69, 33.22], [6.28, 7.11, 33.21], [2.51, 7.09, 33.19], [4.39, 0.95, 33.1], [4.42, 6.92, 31.23], [4.4, 2.73, 31.06], [6.27, 4.95, 31.24], [2.56, 4.86, 31.23], [4.37, 0.82, 29.3], [2.51, 0.55, 29.31], [6.27, 0.61, 29.3], [2.38, 7.02, 29.42], [6.41, 7.1, 29.38], [4.39, 5.11, 29.2], [0.62, 2.77, 47.09], [0.61, 6.85, 46.8], [2.56, 0.85, 47.05], [6.23, 0.85, 47.05], [0.62, 5.07, 45.08], [6.3, 4.79, 45.14], [2.49, 4.79, 45.14], [6.35, 2.93, 45.13], [2.43, 2.93, 45.13], [0.62, 0.81, 45.12], [0.62, 6.92, 43.09], [0.62, 2.72, 43.1], [6.29, 0.84, 43.11], [2.5, 0.83, 43.11], [0.61, 0.92, 41.19], [2.51, 4.79, 41.14], [6.29, 4.79, 41.14], [2.49, 2.97, 41.15], [6.27, 2.97, 41.13], [0.61, 5.03, 41.09], [0.62, 2.81, 39.15], [0.62, 6.86, 39.15], [2.48, 0.83, 39.15], [6.31, 0.82, 39.15], [0.61, 5.03, 37.22], [6.29, 4.79, 37.16], [2.51, 4.79, 37.16], [6.27, 2.97, 37.17], [2.49, 2.97, 37.16], [0.61, 0.92, 37.11], [0.62, 6.92, 35.18], [0.62, 2.75, 35.18], [6.26, 0.83, 35.18], [2.53, 0.82, 35.18], [0.62, 0.93, 33.25], [2.5, 4.77, 33.26], [6.28, 4.78, 33.18], [2.48, 2.96, 33.23], [6.3, 2.96, 33.2], [0.63, 5.04, 33.14], [0.61, 2.83, 31.17], [0.58, 6.82, 31.23], [2.43, 0.86, 31.19], [6.34, 0.87, 31.2], [0.65, 4.96, 29.22], [6.25, 4.84, 29.21], [2.54, 4.89, 29.38], [6.25, 3.05, 29.23], [2.51, 3.06, 29.08], [0.62, 1.07, 29.04]], "relaxed_positions_A": [[2.53, 1.09, 6.67], [1.18, 5.06, 6.73], [0.17, 7.52, 7.74], [6.29, 2.27, 8.45], [5.06, 6.26, 8.6], [3.92, 0.82, 9.4], [2.54, 3.41, 10.34], [1.26, 7.4, 10.44], [6.31, 4.61, 12.21], [5.02, 0.39, 12.27], [3.78, 3.08, 13.14], [2.5, 5.75, 14.03], [1.28, 1.54, 14.11], [0.0, 4.22, 15.0], [6.31, 6.9, 15.87], [5.03, 2.68, 15.93], [2.53, 8.08, 17.76], [1.24, 3.86, 17.82], [0.0, 6.55, 18.69], [6.28, 1.0, 19.58], [5.06, 5.01, 19.66], [3.78, 7.69, 20.55], [2.54, 2.16, 21.42], [1.25, 6.16, 21.48], [6.43, 3.27, 22.99], [4.99, 7.29, 23.3], [4.13, 1.99, 24.06], [2.67, 4.4, 25.45], [2.34, 0.32, 26.35], [0.78, 2.82, 27.41], [6.45, 5.2, 26.47], [6.11, 0.95, 26.4], [4.4, 6.89, 47.1], [4.4, 2.74, 46.81], [6.34, 4.97, 47.06], [2.46, 4.96, 47.06], [4.4, 0.96, 45.09], [2.52, 0.69, 45.15], [6.28, 0.69, 45.15], [2.58, 7.04, 45.14], [6.22, 7.04, 45.14], [4.4, 4.93, 45.13], [4.4, 2.82, 43.1], [4.4, 6.84, 43.11], [2.51, 4.95, 43.12], [6.29, 4.94, 43.12], [4.39, 5.04, 41.2], [6.29, 0.68, 41.15], [2.51, 0.68, 41.15], [6.28, 7.08, 41.16], [2.49, 7.08, 41.14], [4.39, 0.92, 41.1], [4.4, 6.93, 39.16], [4.4, 2.75, 39.16], [6.26, 4.95, 39.16], [2.54, 4.93, 39.16], [4.39, 0.93, 37.23], [2.51, 0.68, 37.17], [6.29, 0.68, 37.17], [2.5, 7.08, 37.18], [6.27, 7.08, 37.17], [4.39, 5.03, 37.12], [4.4, 2.81, 35.19], [4.4, 6.86, 35.18], [2.48, 4.95, 35.19], [6.32, 4.93, 35.19], [4.39, 5.04, 33.28], [6.29, 0.71, 33.21], [2.5, 0.69, 33.21], [6.28, 7.1, 33.22], [2.51, 7.09, 33.19], [4.39, 0.95, 33.11], [4.42, 6.93, 31.23], [4.4, 2.74, 31.06], [6.27, 4.96, 31.24], [2.56, 4.87, 31.23], [4.37, 0.83, 29.32], [2.51, 0.56, 29.31], [6.28, 0.62, 29.29], [2.38, 7.02, 29.43], [6.41, 7.1, 29.39], [4.39, 5.09, 29.23], [0.62, 2.78, 47.1], [0.62, 6.86, 46.81], [2.56, 0.86, 47.06], [6.24, 0.85, 47.06], [0.62, 5.07, 45.09], [6.3, 4.8, 45.15], [2.5, 4.8, 45.15], [6.36, 2.93, 45.14], [2.44, 2.93, 45.14], [0.62, 0.82, 45.13], [0.62, 6.93, 43.1], [0.62, 2.73, 43.11], [6.29, 0.84, 43.12], [2.51, 0.83, 43.12], [0.62, 0.93, 41.2], [2.51, 4.79, 41.15], [6.29, 4.79, 41.15], [2.5, 2.97, 41.16], [6.27, 2.97, 41.14], [0.62, 5.03, 41.1], [0.62, 2.81, 39.16], [0.62, 6.86, 39.16], [2.48, 0.83, 39.16], [6.32, 0.82, 39.16], [0.62, 5.04, 37.23], [6.29, 4.79, 37.17], [2.51, 4.79, 37.17], [6.28, 2.97, 37.18], [2.49, 2.97, 37.17], [0.62, 0.92, 37.12], [0.62, 6.93, 35.19], [0.62, 2.75, 35.18], [6.26, 0.83, 35.19], [2.54, 0.82, 35.19], [0.62, 0.93, 33.26], [2.51, 4.77, 33.25], [6.28, 4.78, 33.18], [2.49, 2.96, 33.24], [6.3, 2.96, 33.21], [0.63, 5.04, 33.16], [0.61, 2.83, 31.18], [0.58, 6.83, 31.23], [2.43, 0.86, 31.2], [6.34, 0.86, 31.21], [0.65, 4.95, 29.23], [6.25, 4.84, 29.21], [2.54, 4.88, 29.38], [6.26, 3.04, 29.25], [2.51, 3.05, 29.1], [0.62, 1.07, 29.07]], "largest_force_eV_per_A": 0.057}, "notes_on_the_results": {"warnings": ["In the slab of BaSrTi₂O₆, the elements' potentials have shifted from the bulk's by amounts that differ by 0.44 eV, and their mean places its edges.", "The joined cell has rearranged, moving an atom of I in BiI₃ by 1.6 Å, and another search could end elsewhere.", "The comparison with measurements had no search of the whole zone, and took every spin–orbit shift from r²SCAN, so it doesn't test how the edges of BiI₃ are found here."]}, "run_times": ["structure search with the learned potential PET-MAD and D3 (132 atoms): 532 s on 16 vCPUs (AMD EPYC).", "r²SCAN+rVV10 potentials and edges of a bulk crystal in our DFT code, 2 runs (8 to 10 atoms): 7 to 10 s each on 16 vCPUs (AMD EPYC).", "HSE06 band edges of a bulk crystal in our DFT code, 2 runs (8 to 10 atoms): 11 to 22 s each on 16 vCPUs (AMD EPYC).", "r²SCAN+rVV10 relaxation of a slab in our DFT code, 7 runs (32 to 132 atoms): 31 to 639 s each on 16 vCPUs (AMD EPYC, Intel Xeon).", "r²SCAN+rVV10 single point of a slab in our DFT code, 7 runs (32 to 132 atoms): 29 to 627 s each on 16 vCPUs (AMD EPYC, Intel Xeon).", "HSE06 band edges of BiI₃, at listed points and over the zone, in our DFT code (8 atoms): 42 s on 16 vCPUs (AMD EPYC).", "HSE06 band edges of BiI₃ over the zone, without and with spin–orbit coupling, each started from r²SCAN, in our DFT code (8 atoms): 558 s on 16 vCPUs (Intel Xeon).", "HSE06 band edges of BaSrTi₂O₆, at listed points and over the zone, in our DFT code (10 atoms): 16 s on 16 vCPUs (AMD EPYC)."]}